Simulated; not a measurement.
{"material": "Pnnm CaBr₂(110) on R-3m B(10-11)", "family": "junctions of semiconductors and insulators", "design": {"substrate": "B", "film": "CaBr2", "fit": 1}, "method": "One abrupt interface between two stoichiometric slabs in vacuum, at 0 K, with the film strained to the substrate. Indices are on the axes of each space group's standard setting. Each crystal was relaxed beforehand in r²SCAN+rVV10 in VASP. The learned potential PET-MAD ranked its faces and endings, and with D3 chose the arrangement, and but for magnetic metals and some other magnets set the film's thinning and inner displacements and each slab's far face, which DFT holds as they are. r²SCAN+rVV10 in our DFT code (PAW, 480 eV, dipole correction) relaxed up to 6 Å on each side of the interface, and the same atoms of each slab alone, for up to three pairs of endings. The values are those of the pair with the highest work of separation less the cost of its two cuts, which is the potential's less what the bare slabs gain in DFT. That pair's bare substrate is then looked up in a table, made once beforehand, of the slabs that this library's calculations relaxed for the same cut of that face. The lowest in the same cell and on the same k-mesh is taken, unless one on another mesh, or in a smaller cell that tiles this one, is clearly lower. Any with more paired anions is passed over. The table's slab is run as it stands, in this cell and on this k-mesh, and here it's 0.30 J/m² lower than the search's own. So the work of separation, the substrate's bare levels and the dipole are that slab's. The bare film is the search's own, and may not be its lowest. The film is then joined to that slab again, as it is wherever under 0.5 J/m² of work is left. On that build the new cell ends 0.17 J/m² above the first, so the first is reported, with none of its values from that build. The field that carries the joined cell's band edges to the interface is still fitted with the search's own slab. Band edges are those of the unstrained bulk crystals in HSE06, plus any spin–orbit shift, lined up by the atoms' potentials in each slab's middle, and followed to the interface along any field there. The spin–orbit shifts of CaBr₂ are from r²SCAN in VASP.", "check_against_measurements": {"summary": "The valence offsets were compared with published measurements on 103 pairs, whatever face was measured, and the conduction offsets on 40, many of them derived from measured gaps. They were 0.91 and 0.93 eV off (root mean square). Half of the valence offsets were within 0.38 eV, but 19 missed by over 1 eV, and the worst by 3.9 eV. Sorted afterwards, those with a face that is said to be made neutral by a partly filled plane, or with a warning of a field, did no better than predicting no change, and those with a gap of over 6 eV were about 1.2 eV off. The work and the dipole are unchecked. About a fifth of the library was added after this comparison: most of its magnets, ordered alloys and semimetals, every crystal of over 24 atoms, and those with Pr, Nd or a noble gas.", "properties": {"valence offset": {"bar": "missed, with a mean error in a change of 0.92 eV, against a bar of 0.35 and 1.76 for predicting no change", "least_change_taken_as_resolved": "0.95 eV"}, "conduction offset": {"bar": "missed, with a mean error in a change of 0.70 eV, against a bar of 0.35 and 1.42 for predicting no change", "least_change_taken_as_resolved": "0.95 eV"}}}, "known_limit": "Our DFT code often warns that a k-mesh, which is shifted off Γ, lacks the crystal's symmetry. For 107 bulk crystals with that warning, the HSE06 gaps were within 0.1 eV of VASP's. Its effect on the slabs is untested.", "warnings": ["Nothing tests how far the two crystals would react in time, or whether this interface could be grown. Other faces, endings or oxygen contents can give very different values."], "caution": "Some of these results are doubtful; see the notes after them.", "substrate": {"formula": "B", "space_group": "R-3m", "lattice_lengths_A": [4.896, 4.896, 12.508], "face": "(10-11)", "cells_in_the_ending": 1, "outer_planes_before_relaxing": "B₂, B₂ at 0.6 Å, B₄ at 1.5 Å, B₂ at 2.4 Å", "hse06_gap_eV": 2.05, "r2scan_rvv10_gap_without_spin_orbit_coupling_eV": 1.59, "spin_orbit_coupling_included": false, "bare_ionisation_energy_eV": 5.67, "bare_electron_affinity_eV": 3.62}, "film": {"formula": "CaBr2", "space_group": "Pnnm", "lattice_lengths_A": [6.596, 6.896, 4.333], "face": "(110)", "cells_in_the_ending": 1, "outer_planes_before_relaxing": "Br, Ca₂Br at 1.8 Å, Br at 2.1 Å", "on_the_relaxed_bare_face": "each element's outermost atom lies at a depth of 0.0 Å for Br and 1.7 Å for Ca", "note": "The lattice lengths are the unstrained crystal's, and the bare levels the strained film's.", "hse06_gap_eV": 5.89, "r2scan_rvv10_gap_without_spin_orbit_coupling_eV": 5.06, "spin_orbit_coupling_included": true, "bare_ionisation_energy_eV": 8.13, "bare_electron_affinity_eV": 2.24}, "fit": "2 cells of CaBr₂(110) on 4 of B(10-11), with [001] along [10-1-2], in 86.2 Å² and 240 atoms; the film is strained by +2.6% and +1.6% in the plane and −0.6% along its normal", "values": {"valence_offset_eV": -2.66, "conduction_offset_eV": 1.17, "work_of_separation_J_per_m2": 0.45, "shortest_distance_across_A": 2.01, "interface_dipole_eV": -0.2, "alignment": "straddling (type I), with the lower conduction edge in B and the higher valence edge in B"}, "standard_errors": {}, "definitions": {"valence_offset_eV": "The film's valence edge less the substrate's.", "conduction_offset_eV": "The film's conduction edge less the substrate's.", "work_of_separation_J_per_m2": "The energy to part the interface into two relaxed slabs, with the film still strained.", "shortest_distance_across_A": "The shortest distance between an atom of the substrate and one of the film.", "interface_dipole_eV": "How far joining raises the film's levels against the substrate's, from where a common vacuum level puts them."}, "search": ["the learned potential PET-MAD, with D3's dispersion, relaxed 32 placings, and has a work of separation of 0.70 J/m² for this one, against its own bare slabs", "B ends, before relaxing and in one cell of its face, in B₂, B₂ at 0.6 Å, B₄ at 1.5 Å, B₂ at 2.4 Å", "CaBr₂ ends, before relaxing and in one cell of its face, in Br, Ca₂Br at 1.8 Å, Br at 2.1 Å"], "other_endings": [], "bonding": "shortest distance across 2.01 Å (Br–B, the film's atom first); contacts within 1.17 times their covalent radii and 0.7 Å of both atoms' shortest: Br–B 2.3 per nm² at 2.01–2.03 Å, Ca–B 1.2 per nm² at 2.85 Å", "structure": {"cell_A": [[0.0, 8.805, 0.0], [-9.792, 0.0, 0.0], [0.0, 0.0, 48.0]], "symbols": "B B B B B B B B B B B B B B B B B B B B B B B B B B B B B B B B B B B B B B B B B B B B B B B B B B B B B B B B B B B B B B B B B B B B B B B B B B B B B B B B B B B B B B B B B B B B B B B B B B B B B B B B B B B B B B B B B B B B B B B B B B B B B B B B B B B B B B B B B B B B B B B B B B B B B B B B B B B B B B B B B B B B B B B B B B B B B B B B B B B B B B B B B B B B B B B B Br Br Ca Ca Br Br Br Br Ca Ca Br Br Br Br Ca Ca Br Br Br Br Ca Ca Br Br Br Br Ca Ca Br Br Br Br Ca Ca Br Br Br Br Ca Ca Br Br Br Br Ca Ca Br Br", "substrate_atoms": 192, "positions_from_the_learned_potential_A": [[-2.45, 1.08, 7.09], [-2.45, 2.67, 7.14], [-4.0, 1.88, 7.53], [-5.8, 1.88, 7.53], [-3.34, 0.41, 8.39], [-1.56, 0.41, 8.39], [-6.47, 3.31, 8.45], [-3.32, 3.31, 8.45], [-5.9, 1.84, 9.32], [-3.89, 1.84, 9.32], [-2.45, 0.91, 9.8], [-2.45, 2.69, 9.89], [-4.89, 2.36, 10.93], [-4.9, 4.17, 11.02], [-6.34, 3.22, 11.5], [-3.45, 3.22, 11.5], [-5.77, 1.75, 12.35], [-4.03, 1.75, 12.35], [-1.58, 0.25, 12.43], [-3.32, 0.25, 12.43], [-3.45, 3.18, 13.28], [-6.34, 3.18, 13.28], [-4.9, 2.24, 13.78], [-4.9, 4.02, 13.87], [-2.45, 3.74, 14.92], [-4.9, 1.12, 15.02], [-1.44, 0.18, 15.52], [-3.45, 0.18, 15.52], [-3.32, 3.11, 16.36], [-6.47, 3.11, 16.36], [-4.03, 1.61, 16.44], [-5.77, 1.61, 16.44], [-3.45, 0.14, 17.29], [-1.44, 0.14, 17.29], [-2.45, 3.59, 17.78], [-4.9, 1.0, 17.87], [-2.44, 0.66, 18.91], [-2.45, 2.45, 19.0], [-3.89, 1.52, 19.46], [-1.01, 1.52, 19.48], [-3.33, 0.03, 20.35], [-1.58, 0.04, 20.36], [-6.46, 2.97, 20.4], [-3.34, 2.97, 20.4], [-0.91, 1.49, 21.28], [-4.01, 1.48, 21.25], [-2.47, 0.69, 21.66], [-2.47, 2.29, 21.7], [-4.89, 5.48, 7.09], [-4.89, 7.08, 7.14], [-6.45, 6.28, 7.53], [-8.24, 6.28, 7.53], [-5.79, 4.81, 8.39], [-4.01, 4.81, 8.39], [-8.92, 7.72, 8.45], [-5.77, 7.72, 8.45], [-8.35, 6.24, 9.32], [-6.34, 6.24, 9.32], [-4.9, 5.31, 9.8], [-4.9, 7.1, 9.89], [-7.34, 6.77, 10.93], [-7.34, 8.57, 11.02], [-8.79, 7.62, 11.5], [-5.9, 7.62, 11.5], [-8.22, 6.16, 12.35], [-6.47, 6.16, 12.35], [-4.03, 4.65, 12.43], [-5.77, 4.65, 12.43], [-5.9, 7.58, 13.28], [-8.79, 7.58, 13.28], [-7.34, 6.64, 13.78], [-7.34, 8.43, 13.87], [-4.9, 8.14, 14.92], [-7.34, 5.53, 15.02], [-3.89, 4.58, 15.52], [-5.9, 4.58, 15.52], [-5.77, 7.52, 16.36], [-8.92, 7.52, 16.36], [-6.47, 6.01, 16.44], [-8.22, 6.01, 16.44], [-5.9, 4.54, 17.29], [-3.89, 4.54, 17.29], [-4.9, 8.01, 17.76], [-7.34, 5.4, 17.87], [-4.89, 5.08, 18.88], [-4.89, 6.87, 18.97], [-6.34, 5.93, 19.45], [-3.45, 5.94, 19.47], [-5.76, 4.47, 20.32], [-4.03, 4.47, 20.32], [-8.91, 7.35, 20.44], [-5.78, 7.34, 20.38], [-3.35, 5.89, 21.23], [-6.45, 5.88, 21.21], [-4.9, 5.03, 21.69], [-4.9, 6.73, 21.73], [-7.34, 1.08, 7.09], [-7.34, 2.67, 7.14], [-8.9, 1.88, 7.53], [-0.9, 1.88, 7.53], [-8.23, 0.41, 8.39], [-6.46, 0.41, 8.39], [-1.57, 3.31, 8.45], [-8.22, 3.31, 8.45], [-1.0, 1.84, 9.32], [-8.78, 1.84, 9.32], [-7.34, 0.91, 9.8], [-7.34, 2.69, 9.89], [-9.79, 2.36, 10.93], [-9.79, 4.17, 11.02], [-1.44, 3.22, 11.5], [-8.35, 3.22, 11.5], [-0.87, 1.75, 12.35], [-8.92, 1.75, 12.35], [-6.47, 0.25, 12.43], [-8.22, 0.25, 12.43], [-8.35, 3.18, 13.28], [-1.44, 3.18, 13.28], [-9.79, 2.24, 13.78], [-0.0, 4.02, 13.87], [-7.34, 3.74, 14.92], [-0.0, 1.12, 15.02], [-6.34, 0.18, 15.52], [-8.35, 0.18, 15.52], [-8.22, 3.11, 16.36], [-1.58, 3.11, 16.36], [-8.92, 1.61, 16.44], [-0.87, 1.61, 16.44], [-8.35, 0.14, 17.29], [-6.34, 0.14, 17.29], [-7.35, 3.59, 17.77], [-0.0, 1.0, 17.87], [-7.35, 0.66, 18.91], [-7.35, 2.45, 18.99], [-8.8, 1.52, 19.48], [-5.91, 1.52, 19.47], [-8.22, 0.04, 20.35], [-6.47, 0.03, 20.35], [-1.57, 2.96, 20.42], [-8.23, 2.96, 20.41], [-5.81, 1.48, 21.25], [-8.9, 1.48, 21.29], [-7.35, 0.69, 21.66], [-7.35, 2.29, 21.69], [-9.79, 5.48, 7.09], [-9.79, 7.08, 7.14], [-1.55, 6.28, 7.53], [-3.35, 6.28, 7.53], [-0.89, 4.81, 8.39], [-8.9, 4.81, 8.39], [-4.02, 7.72, 8.45], [-0.87, 7.72, 8.45], [-3.45, 6.24, 9.32], [-1.44, 6.24, 9.32], [-0.0, 5.31, 9.8], [-0.0, 7.1, 9.89], [-2.45, 6.77, 10.93], [-2.45, 8.57, 11.02], [-3.89, 7.62, 11.5], [-1.0, 7.62, 11.5], [-3.32, 6.16, 12.35], [-1.58, 6.16, 12.35], [-8.92, 4.65, 12.43], [-0.87, 4.65, 12.43], [-1.0, 7.58, 13.28], [-3.89, 7.58, 13.28], [-2.45, 6.64, 13.78], [-2.45, 8.43, 13.87], [-0.0, 8.14, 14.92], [-2.45, 5.53, 15.02], [-8.79, 4.58, 15.52], [-1.0, 4.58, 15.52], [-0.87, 7.52, 16.36], [-4.03, 7.52, 16.36], [-1.58, 6.01, 16.44], [-3.32, 6.01, 16.44], [-1.0, 4.54, 17.29], [-8.79, 4.54, 17.29], [-0.0, 8.0, 17.78], [-2.45, 5.4, 17.87], [-0.0, 5.08, 18.92], [-0.0, 6.86, 19.01], [-1.43, 5.94, 19.49], [-8.36, 5.94, 19.49], [-0.88, 4.46, 20.37], [-8.92, 4.46, 20.36], [-4.02, 7.34, 20.39], [-0.87, 7.35, 20.45], [-8.24, 5.9, 21.28], [-1.54, 5.9, 21.28], [-9.78, 5.13, 21.67], [-9.77, 6.75, 21.83], [-9.57, 3.49, 40.91], [-3.01, 5.69, 39.44], [-4.83, 3.5, 38.94], [-9.75, 5.69, 39.17], [-6.71, 5.7, 38.95], [-0.15, 3.49, 37.17], [-4.44, 3.5, 36.16], [-7.65, 5.71, 34.52], [-9.59, 3.5, 34.31], [-4.69, 5.7, 34.31], [-1.72, 5.69, 34.1], [-4.86, 3.51, 32.43], [-9.19, 3.49, 31.45], [-2.54, 5.71, 29.79], [-4.47, 3.5, 29.57], [-9.37, 5.7, 29.57], [-6.4, 5.69, 29.36], [-9.57, 3.48, 27.72], [-4.21, 3.2, 26.73], [-7.47, 5.69, 25.37], [-9.25, 3.47, 24.86], [-4.42, 5.75, 25.64], [-1.54, 5.62, 24.98], [-4.99, 3.99, 23.41], [-9.57, 7.89, 40.91], [-3.01, 1.29, 39.44], [-4.83, 7.9, 38.94], [-9.75, 1.29, 39.17], [-6.71, 1.29, 38.95], [-0.15, 7.9, 37.17], [-4.44, 7.9, 36.16], [-7.65, 1.3, 34.52], [-9.59, 7.9, 34.31], [-4.69, 1.3, 34.31], [-1.72, 1.29, 34.1], [-4.86, 7.91, 32.43], [-9.19, 7.89, 31.45], [-2.54, 1.3, 29.79], [-4.47, 7.9, 29.57], [-9.37, 1.3, 29.57], [-6.4, 1.29, 29.36], [-9.54, 7.9, 27.67], [-4.16, 8.28, 26.76], [-7.33, 1.27, 25.07], [-9.31, 7.81, 24.63], [-4.18, 1.41, 24.39], [-1.34, 1.27, 24.97], [-5.01, 7.65, 23.5]], "relaxed_positions_A": [[-2.45, 1.08, 7.09], [-2.45, 2.67, 7.14], [-4.0, 1.88, 7.53], [-5.8, 1.88, 7.53], [-3.34, 0.41, 8.39], [-1.56, 0.41, 8.39], [-6.47, 3.31, 8.45], [-3.32, 3.31, 8.45], [-5.9, 1.84, 9.32], [-3.89, 1.84, 9.32], [-2.45, 0.91, 9.8], [-2.45, 2.69, 9.89], [-4.89, 2.36, 10.93], [-4.9, 4.17, 11.02], [-6.34, 3.22, 11.5], [-3.45, 3.22, 11.5], [-5.77, 1.75, 12.35], [-4.03, 1.75, 12.35], [-1.58, 0.25, 12.43], [-3.32, 0.25, 12.43], [-3.45, 3.18, 13.28], [-6.34, 3.18, 13.28], [-4.9, 2.24, 13.78], [-4.9, 4.02, 13.87], [-2.45, 3.74, 14.92], [-4.9, 1.12, 15.02], [-1.44, 0.18, 15.52], [-3.45, 0.18, 15.52], [-3.32, 3.11, 16.36], [-6.47, 3.11, 16.36], [-4.03, 1.61, 16.44], [-5.77, 1.61, 16.44], [-3.45, 0.14, 17.29], [-1.44, 0.14, 17.29], [-2.45, 3.6, 17.79], [-4.89, 0.98, 17.88], [-2.45, 0.7, 18.94], [-2.45, 2.48, 19.03], [-3.89, 1.54, 19.5], [-1.01, 1.54, 19.52], [-3.32, 0.06, 20.39], [-1.57, 0.07, 20.4], [-6.45, 2.98, 20.43], [-3.33, 2.98, 20.45], [-0.93, 1.51, 21.3], [-3.98, 1.5, 21.29], [-2.45, 0.73, 21.71], [-2.45, 2.31, 21.78], [-4.89, 5.48, 7.09], [-4.89, 7.08, 7.14], [-6.45, 6.28, 7.53], [-8.24, 6.28, 7.53], [-5.79, 4.81, 8.39], [-4.01, 4.81, 8.39], [-8.92, 7.72, 8.45], [-5.77, 7.72, 8.45], [-8.35, 6.24, 9.32], [-6.34, 6.24, 9.32], [-4.9, 5.31, 9.8], [-4.9, 7.1, 9.89], [-7.34, 6.77, 10.93], [-7.34, 8.57, 11.02], [-8.79, 7.62, 11.5], [-5.9, 7.62, 11.5], [-8.22, 6.16, 12.35], [-6.47, 6.16, 12.35], [-4.03, 4.65, 12.43], [-5.77, 4.65, 12.43], [-5.9, 7.58, 13.28], [-8.79, 7.58, 13.28], [-7.34, 6.64, 13.78], [-7.34, 8.43, 13.87], [-4.9, 8.14, 14.92], [-7.34, 5.53, 15.02], [-3.89, 4.58, 15.52], [-5.9, 4.58, 15.52], [-5.77, 7.52, 16.36], [-8.92, 7.52, 16.36], [-6.47, 6.01, 16.44], [-8.22, 6.01, 16.44], [-5.9, 4.54, 17.29], [-3.89, 4.54, 17.29], [-4.89, 8.0, 17.79], [-7.34, 5.39, 17.89], [-4.89, 5.1, 18.92], [-4.89, 6.89, 19.01], [-6.33, 5.94, 19.49], [-3.45, 5.94, 19.5], [-5.76, 4.49, 20.37], [-4.02, 4.49, 20.37], [-8.91, 7.37, 20.47], [-5.77, 7.35, 20.43], [-3.34, 5.91, 21.28], [-6.44, 5.91, 21.27], [-4.89, 5.06, 21.76], [-4.89, 6.75, 21.8], [-7.34, 1.08, 7.09], [-7.34, 2.67, 7.14], [-8.9, 1.88, 7.53], [-0.9, 1.88, 7.53], [-8.23, 0.41, 8.39], [-6.46, 0.41, 8.39], [-1.57, 3.31, 8.45], [-8.22, 3.31, 8.45], [-1.0, 1.84, 9.32], [-8.78, 1.84, 9.32], [-7.34, 0.91, 9.8], [-7.34, 2.69, 9.89], [-9.79, 2.36, 10.93], [-9.79, 4.17, 11.02], [-1.44, 3.22, 11.5], [-8.35, 3.22, 11.5], [-0.87, 1.75, 12.35], [-8.92, 1.75, 12.35], [-6.47, 0.25, 12.43], [-8.22, 0.25, 12.43], [-8.35, 3.18, 13.28], [-1.44, 3.18, 13.28], [-9.79, 2.24, 13.78], [0.0, 4.02, 13.87], [-7.34, 3.74, 14.92], [0.0, 1.12, 15.02], [-6.34, 0.18, 15.52], [-8.35, 0.18, 15.52], [-8.22, 3.11, 16.36], [-1.58, 3.11, 16.36], [-8.92, 1.61, 16.44], [-0.87, 1.61, 16.44], [-8.35, 0.14, 17.29], [-6.34, 0.14, 17.29], [-7.34, 3.6, 17.79], [-0.0, 0.98, 17.88], [-7.34, 0.7, 18.94], [-7.34, 2.48, 19.02], [-8.79, 1.54, 19.51], [-5.9, 1.53, 19.51], [-8.22, 0.07, 20.38], [-6.47, 0.06, 20.38], [-1.56, 2.99, 20.46], [-8.23, 2.98, 20.44], [-5.81, 1.5, 21.3], [-8.88, 1.51, 21.31], [-7.35, 0.72, 21.68], [-7.34, 2.32, 21.73], [-9.79, 5.48, 7.09], [-9.79, 7.08, 7.14], [-1.55, 6.28, 7.53], [-3.35, 6.28, 7.53], [-0.89, 4.81, 8.39], [-8.9, 4.81, 8.39], [-4.02, 7.72, 8.45], [-0.87, 7.72, 8.45], [-3.45, 6.24, 9.32], [-1.44, 6.24, 9.32], [-0.0, 5.31, 9.8], [-0.0, 7.1, 9.89], [-2.45, 6.77, 10.93], [-2.45, 8.57, 11.02], [-3.89, 7.62, 11.5], [-1.0, 7.62, 11.5], [-3.32, 6.16, 12.35], [-1.58, 6.16, 12.35], [-8.92, 4.65, 12.43], [-0.87, 4.65, 12.43], [-1.0, 7.58, 13.28], [-3.89, 7.58, 13.28], [-2.45, 6.64, 13.78], [-2.45, 8.43, 13.87], [0.0, 8.14, 14.92], [-2.45, 5.53, 15.02], [-8.79, 4.58, 15.52], [-1.0, 4.58, 15.52], [-0.87, 7.52, 16.36], [-4.03, 7.52, 16.36], [-1.58, 6.01, 16.44], [-3.32, 6.01, 16.44], [-1.0, 4.54, 17.29], [-8.79, 4.54, 17.29], [-0.0, 8.0, 17.8], [-2.45, 5.39, 17.89], [-0.0, 5.11, 18.93], [0.0, 6.89, 19.05], [-1.43, 5.95, 19.52], [-8.35, 5.95, 19.5], [-0.87, 4.5, 20.4], [-8.92, 4.5, 20.39], [-4.01, 7.36, 20.43], [-0.87, 7.37, 20.49], [-8.23, 5.92, 21.29], [-1.54, 5.93, 21.31], [-9.78, 5.22, 21.65], [-9.76, 6.8, 21.97], [-9.62, 3.48, 41.06], [-3.06, 5.68, 39.59], [-4.88, 3.49, 39.09], [-9.8, 5.68, 39.32], [-6.76, 5.69, 39.1], [-0.2, 3.48, 37.32], [-4.49, 3.49, 36.31], [-7.71, 5.7, 34.67], [-9.64, 3.49, 34.46], [-4.74, 5.69, 34.46], [-1.78, 5.68, 34.25], [-4.91, 3.5, 32.58], [-9.25, 3.48, 31.6], [-2.59, 5.7, 29.93], [-4.52, 3.49, 29.72], [-9.42, 5.69, 29.72], [-6.45, 5.68, 29.51], [-9.61, 3.47, 27.91], [-4.3, 3.2, 26.88], [-7.52, 5.68, 25.46], [-9.32, 3.46, 25.11], [-4.5, 5.75, 25.76], [-1.63, 5.54, 25.14], [-4.99, 4.02, 23.5], [-9.62, 7.88, 41.06], [-3.06, 1.28, 39.59], [-4.88, 7.89, 39.09], [-9.8, 1.28, 39.32], [-6.76, 1.28, 39.1], [-0.2, 7.89, 37.32], [-4.49, 7.89, 36.31], [-7.71, 1.29, 34.67], [-9.64, 7.89, 34.46], [-4.74, 1.29, 34.46], [-1.78, 1.28, 34.25], [-4.91, 7.9, 32.58], [-9.25, 7.88, 31.6], [-2.59, 1.29, 29.93], [-4.52, 7.89, 29.72], [-9.42, 1.29, 29.72], [-6.45, 1.28, 29.51], [-9.56, 7.89, 27.83], [-4.21, 8.27, 26.9], [-7.38, 1.28, 25.06], [-9.44, 7.74, 24.63], [-4.21, 1.43, 24.5], [-1.39, 1.26, 25.1], [-4.97, 7.64, 23.6]], "largest_force_eV_per_A": 0.062}, "notes_on_the_results": {"warnings": ["Alone, the slab of B has states deep in its gap, as a face that isn't fully reconstructed does. Its bare levels, the dipole and the work may therefore be far from a real surface's, and so may the line-up where the crystals hardly bond.", "The joined cell has next to no gap in r²SCAN, so the offsets depend on how the states there are filled.", "Alone, the slab of B has rearranged, moving an atom of B by 1.9 Å. Its bare levels are that slab's, and the work is measured against it.", "The comparison with measurements had each search's own bare slabs and joined cell, so it doesn't test a work that is found this way."]}, "run_times": ["structure search with the learned potential PET-MAD and D3 (240 atoms): 811 s on 16 vCPUs (AMD EPYC).", "r²SCAN+rVV10 potentials and edges of a bulk crystal in our DFT code, 2 runs (6 to 12 atoms): 4 s each on 16 vCPUs (AMD EPYC).", "HSE06 band edges of a bulk crystal in our DFT code, 2 runs (6 to 12 atoms): 7 s each on 16 vCPUs (AMD EPYC, Intel Xeon).", "r²SCAN+rVV10 relaxation of a slab in our DFT code, 3 runs (48 to 240 atoms): 17 to 432 s each on 16 vCPUs (AMD EPYC).", "r²SCAN+rVV10 single point of a slab in our DFT code, 3 runs (48 to 240 atoms): 43 to 179 s each on 16 vCPUs (AMD EPYC, Intel Xeon).", "r²SCAN+rVV10 single point of the table's slab in our DFT code (192 atoms): 48 s on 16 vCPUs (Intel Xeon).", "r²SCAN+rVV10 single point of a slab in our DFT code, 4 runs (48 to 240 atoms): 35 to 156 s each on 8 vCPUs (AMD EPYC, Intel Xeon).", "potentials and band edges of a bulk crystal in our DFT code, in r²SCAN+rVV10, 2 runs (6 to 12 atoms): 7 to 10 s each on 16 vCPUs (Intel Xeon).", "search of a film's placings with the learned potential PET-MAD and D3 (240 atoms): 192 s on 16 vCPUs (AMD EPYC).", "r²SCAN+rVV10 relaxation of a slab in our DFT code (240 atoms): 419 s on 16 vCPUs (Intel Xeon).", "HSE06 band edges of B, at listed points and over the zone, in our DFT code (12 atoms): 10 s on 16 vCPUs (AMD EPYC).", "HSE06 band edges of CaBr₂, at listed points and over the zone, in our DFT code (6 atoms): 12 s on 16 vCPUs (AMD EPYC)."]}